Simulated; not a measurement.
{"series": "Defects between the sites in zinc-blende InP, at the charge -1", "what_changes": "the guest", "about": "These values are gathered from the members' own records, and the series may have further members that aren't given here. A pair of members is compared in the methods that have both. The methods disagree on it if two put it in opposite orders, each by more than any stated margin, and it's otherwise too close to tell if one is within that margin. Signs are counted likewise. A percentage is null where the mean size is within the margin. Agreement between methods doesn't show that they're right.", "quantities": [{"quantity": "the relaxation volume with the Fermi level tied to the valence band's edge, in Å³", "methods_and_checks": ["Plane-wave PAW DFT, from supercells' stresses, with each method on its own lattice. Against measurements, and as a share of their mean size, HSE06 missed the volumes of 12 dopants in Si, Ge, GaAs and diamond by 20% on average, the pressure shifts of 16 levels in Si, Ge, GaAs and InP by 19%, and the traceless dipoles of 6 defects in Si and diamond by 26%, with every clear sign right. Most of those levels' shifts are largely the band's own. No other host was checked, and so no oxide or nitride."], "members": [{"member": "an interstitial H", "HSE06": 1.0, "DD-r²SCAN": 1.0, "r²SCAN": 0.8}, {"member": "an interstitial P", "HSE06": 23.0, "DD-r²SCAN": 23.5, "r²SCAN": 23.8}], "agreement": {"margin": 0.7, "all methods": {"on_each_member's_sign": {"agree": 2, "disagree": 0}, "on_each_pair's_order": {"agree": 1, "disagree": 0}}, "DD-r²SCAN against HSE06": {"on_each_member's_sign": {"agree": 2, "disagree": 0}, "on_each_pair's_order": {"agree": 1, "disagree": 0}, "mean_difference": 0.25, "mean_absolute_difference_as_percent_of_the_mean_size": 2.1, "mean_absolute_difference_in_changes_between_members_as_percent_of_their_mean_size": 2.3}, "r²SCAN against HSE06": {"on_each_member's_sign": {"agree": 2, "disagree": 0}, "on_each_pair's_order": {"agree": 1, "disagree": 0}, "mean_difference": 0.3, "mean_absolute_difference_as_percent_of_the_mean_size": 4.2, "mean_absolute_difference_in_changes_between_members_as_percent_of_their_mean_size": 4.5}}}]}